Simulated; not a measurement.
{"material": "Pm-3m LaPb₃(111) on P6₃/mmc InGaO₃(0001)", "family": "metals on semiconductors and insulators", "design": {"substrate": "InGaO3", "film": "LaPb3", "fit": 1}, "method": "One abrupt interface between two stoichiometric slabs in vacuum, at 0 K, with the film strained to the substrate. Indices are on the axes of each space group's standard setting. Each crystal was relaxed beforehand in r²SCAN+rVV10 in VASP. The learned potential PET-MAD ranked its faces and endings, and with D3 chose the arrangement, and but for magnetic metals and some other magnets set the film's thinning and inner displacements and each slab's far face, which DFT holds as they are. r²SCAN+rVV10 in our DFT code (PAW, 480 eV, dipole correction) relaxed up to 6 Å on each side of the interface, and the same atoms of each slab alone, for up to three pairs of endings. The values are those of the pair with the highest work of separation less the cost of its two cuts, which is the potential's less what the bare slabs gain in DFT. Band edges are those of the unstrained bulk crystals in HSE06, plus any spin–orbit shift from r²SCAN in VASP, lined up by the atoms' potentials in each slab's middle, and followed to the interface along any field there.", "check_against_measurements": {"summary": "The barriers were compared with published measurements on 249 pairs, whatever face was measured and with a pair's two barriers related by its measured gap, and were 0.45 eV off for electrons and 0.53 for holes (root mean square), with the largest misses on wide gaps. Their differences between two substrates under one metal beat predicting none, though for electrons only narrowly without the gaps of over 5 eV, but those between two metals on one substrate didn't: they were 0.44 eV off against 0.38, though 70% of those measured at 0.2 eV or more had the right sign. The works were compared with those of 62 pairs, mostly from liquid drops on ceramics or glass and then raised by 28% (the median by which the solid metals' calculated surface energies exceed their liquids' measured surface tensions), and were 0.76 J/m² too high on average, most of all on nitrides, SiC and diamond, and their differences were worse than predicting none (1.04 against 0.54 J/m²). The dipole is unchecked. Where two metals' barriers were calculated to differ by 0.65 eV or more, the measured difference was typically a third of that, so a ranking of metals is the calculation's, and may not hold in real contacts. The 25 electron barriers that were calculated at 0.6 eV or less, with 1.5 eV or more for holes, were 0.5 eV too low on average. About a fifth of the library was added after this comparison: most of its magnets, ordered alloys and semimetals, every crystal of over 24 atoms, and those with Pr, Nd or a noble gas. Eleven electron barriers with those metals, seven of them Cr's, were then 0.77 eV off, or 0.43 without Cr on BN, which was 2.2 eV too low. Three more were stopped unfinished.", "properties": {"electron barrier": {"bar": "missed, with an error in a change of substrate of 0.63 eV, against a bar of 0.40 and 1.31 for predicting no change", "least_change_taken_as_resolved": "0.65 eV"}, "hole barrier": {"bar": "missed, with an error in a change of substrate of 0.80 eV, against a bar of 0.40 and 1.71 for predicting no change", "least_change_taken_as_resolved": "0.8 eV"}}, "failed": {"a barrier's change between two metals on one substrate": "an error of 0.44 eV, against a bar of 0.40 and 0.38 for predicting no change", "work of separation": "an error in a change of 1.04 J/m², against a bar of 0.45 and 0.54 for predicting no change"}}, "known_limit": "Against measurements of liquid metals on crystals with a gap, this method's works of separation did worse than predicting no change. They are those of ideal, clean faces, and can be many times the measured ones, above all on diamond, SiC and nitrides.", "warnings": ["Nothing tests how far the two crystals would react in time, or whether this interface could be grown. Other faces, endings or oxygen contents can give very different values."], "caution": "Some of these results are doubtful; see the notes after them.", "substrate": {"formula": "InGaO3", "space_group": "P6_3/mmc", "lattice_lengths_A": [3.322, 3.322, 12.027], "face": "(0001)", "cells_in_the_ending": 2, "outer_planes_before_relaxing": "GaO, O₂ at 2.0 Å", "on_the_relaxed_bare_face": "each element's outermost atom lies at a depth of 0.0 Å for O, 0.7 Å for Ga and 3.5 Å for In", "hse06_gap_eV": 3.3, "r2scan_rvv10_gap_without_spin_orbit_coupling_eV": 2.19, "spin_orbit_coupling_included": true, "bare_ionisation_energy_eV": 8.01, "bare_electron_affinity_eV": 4.71}, "film": {"formula": "LaPb3", "space_group": "Pm-3m", "lattice_lengths_A": [4.921, 4.921, 4.921], "face": "(111)", "cells_in_the_ending": 1, "outer_planes_before_relaxing": "LaPb₃, LaPb₃ at 2.8 Å", "on_the_relaxed_bare_face": "each element's outermost atom lies at a depth of 0.0 Å for Pb and 0.3 Å for La", "note": "The lattice lengths are the unstrained crystal's, and the bare levels the strained film's.", "bare_work_function_eV": 3.66}, "fit": "1 cell of LaPb₃(111) on 4 of InGaO₃(0001), with [01-1] along [11-20], in 38.2 Å² and 80 atoms; the film is strained by −4.5% and −4.5% in the plane and +3.8% along its normal", "values": {"electron_barrier_eV": -0.57, "hole_barrier_eV": 3.87, "work_of_separation_J_per_m2": 1.01, "shortest_distance_across_A": 2.4, "interface_dipole_eV": -0.47}, "standard_errors": {"electron_barrier_eV": 0.57, "hole_barrier_eV": 0.57, "interface_dipole_eV": 0.57}, "definitions": {"electron_barrier_eV": "The substrate's conduction edge less the Fermi level.", "hole_barrier_eV": "The Fermi level less the substrate's valence edge.", "work_of_separation_J_per_m2": "The energy to part the interface into two relaxed slabs, with the film still strained.", "shortest_distance_across_A": "The shortest distance between an atom of the substrate and one of the film.", "interface_dipole_eV": "How far joining raises the film's levels against the substrate's, from where a common vacuum level puts them.", "standard_errors": "Rough allowances for tied endings, a field in a slab, charge in r²SCAN's bands or a semimetal's gap on the k-mesh. They aren't statistical, and leave out the method's own error."}, "search": ["the learned potential PET-MAD, with D3's dispersion, relaxed 32 placings, and has a work of separation of 1.21 J/m² for this one", "InGaO₃(0001) is made neutral by a partly filled outer plane, and ends, before relaxing and in 2 cells of its face, in GaO, O₂ at 2.0 Å", "LaPb₃ ends, before relaxing and in one cell of its face, in LaPb₃, LaPb₃ at 2.8 Å"], "other_endings": [], "bonding": "shortest distance across 2.40 Å (La–O, the film's atom first); contacts within 1.17 times their covalent radii and 0.7 Å of both atoms' shortest: La–O 2.6 per nm² at 2.40 Å, Pb–O 2.6 per nm² at 2.47 Å", "structure": {"cell_A": [[-6.643, 0.0, 0.0], [3.322, -5.753, 0.0], [0.0, 0.0, 48.0]], "symbols": "Ga O O O In In O O Ga O Ga O O O In In O O Ga O Ga O O O In In O O O Ga Ga O O O In In O O Ga O Ga O O O In In O O Ga O Ga O O O In In O O O Ga La Pb Pb Pb La Pb Pb Pb La Pb Pb Pb La Pb Pb Pb La Pb Pb Pb", "substrate_atoms": 60, "positions_from_the_learned_potential_A": [[-1.29, -4.58, 8.06], [-2.06, -3.11, 7.36], [-0.04, -1.94, 9.93], [-1.62, -4.77, 9.85], [1.62, -2.9, 10.88], [-1.63, -2.86, 11.04], [-1.67, -0.96, 12.05], [-3.31, -3.83, 11.97], [-1.66, -0.96, 13.96], [1.66, -2.88, 13.96], [-3.32, -3.84, 13.96], [-1.66, -2.88, 13.96], [-1.66, -0.96, 15.92], [-3.32, -3.84, 15.92], [1.66, -2.88, 16.97], [-1.66, -2.88, 16.97], [-0.0, -1.92, 18.02], [-1.66, -4.79, 18.02], [-0.0, -1.92, 19.98], [1.66, -2.88, 19.98], [-1.66, -4.79, 19.98], [-1.66, -2.88, 19.98], [-0.05, -1.97, 21.93], [-1.6, -4.74, 22.04], [1.64, -2.86, 22.77], [-1.67, -2.91, 23.11], [-1.36, -1.13, 24.19], [-3.51, -3.77, 24.07], [1.0, -2.53, 26.39], [1.81, -4.01, 25.48], [-2.95, -1.71, 8.06], [-3.72, -0.23, 7.36], [1.62, -4.82, 9.93], [-3.28, -1.89, 9.85], [-0.04, -0.02, 10.88], [0.03, -5.73, 11.04], [-0.01, -3.84, 12.05], [-4.97, -0.95, 11.97], [-0.0, -3.84, 13.96], [0.0, 0.0, 13.96], [-4.98, -0.96, 13.96], [-3.32, 0.0, 13.96], [-0.0, -3.84, 15.92], [-4.98, -0.96, 15.92], [0.0, 0.0, 16.97], [-3.32, 0.0, 16.97], [1.66, -4.79, 18.02], [-3.32, -1.92, 18.02], [1.66, -4.79, 19.98], [0.0, 0.0, 19.98], [-3.32, -1.92, 19.98], [-3.32, 0.0, 19.98], [1.61, -4.85, 21.93], [-3.27, -1.86, 22.03], [3.31, -5.73, 22.78], [-3.32, -0.04, 23.13], [0.31, -4.0, 24.21], [-5.18, -0.92, 24.09], [2.72, -5.37, 26.34], [0.14, -1.11, 25.49], [-2.49, -4.53, 40.28], [0.84, -4.52, 40.64], [-4.14, -1.66, 40.63], [-0.82, -1.65, 40.62], [0.83, -2.62, 37.5], [-2.49, -2.57, 37.61], [2.46, -5.51, 37.62], [-0.79, -5.51, 37.61], [-2.48, -0.7, 34.68], [-5.8, -0.7, 34.68], [-0.82, -3.57, 34.68], [-4.14, -3.57, 34.68], [-2.41, -4.5, 31.89], [0.91, -4.48, 31.75], [-3.99, -1.57, 31.55], [-0.73, -1.63, 31.74], [0.9, -2.59, 28.78], [-2.42, -2.62, 28.71], [2.49, -5.51, 28.89], [-0.78, -5.46, 28.69]], "relaxed_positions_A": [[-1.29, -4.58, 8.06], [-2.06, -3.11, 7.36], [-0.04, -1.94, 9.93], [-1.62, -4.77, 9.85], [1.62, -2.9, 10.88], [-1.63, -2.86, 11.04], [-1.67, -0.96, 12.05], [-3.31, -3.83, 11.97], [-1.66, -0.96, 13.96], [1.66, -2.88, 13.96], [-3.32, -3.84, 13.96], [-1.66, -2.88, 13.96], [-1.66, -0.96, 15.92], [-3.32, -3.84, 15.92], [1.66, -2.88, 16.97], [-1.66, -2.88, 16.97], [0.0, -1.92, 18.02], [-1.66, -4.79, 18.02], [0.0, -1.92, 19.98], [1.66, -2.88, 19.98], [-1.66, -4.79, 19.98], [-1.66, -2.88, 19.98], [-0.06, -1.96, 21.91], [-1.61, -4.76, 22.02], [1.63, -2.85, 22.78], [-1.67, -2.93, 23.15], [-1.37, -1.13, 24.2], [-3.52, -3.78, 24.07], [0.99, -2.51, 26.42], [1.8, -3.97, 25.5], [-2.95, -1.71, 8.06], [-3.72, -0.23, 7.36], [1.62, -4.82, 9.93], [-3.28, -1.89, 9.85], [-0.04, -0.02, 10.88], [0.03, -5.73, 11.04], [-0.01, -3.84, 12.05], [-4.97, -0.95, 11.97], [0.0, -3.84, 13.96], [0.0, 0.0, 13.96], [-4.98, -0.96, 13.96], [-3.32, 0.0, 13.96], [0.0, -3.84, 15.92], [-4.98, -0.96, 15.92], [0.0, 0.0, 16.97], [-3.32, 0.0, 16.97], [1.66, -4.79, 18.02], [-3.32, -1.92, 18.02], [1.66, -4.79, 19.98], [0.0, 0.0, 19.98], [-3.32, -1.92, 19.98], [-3.32, 0.0, 19.98], [1.6, -4.84, 21.91], [-3.27, -1.87, 22.01], [3.3, -5.73, 22.8], [-3.32, -0.05, 23.17], [0.31, -3.99, 24.22], [-5.18, -0.93, 24.09], [2.71, -5.36, 26.34], [0.14, -1.1, 25.5], [-2.39, -4.55, 40.26], [0.93, -4.53, 40.61], [-4.04, -1.67, 40.61], [-0.72, -1.67, 40.6], [0.93, -2.63, 37.48], [-2.39, -2.58, 37.59], [2.55, -5.53, 37.6], [-0.69, -5.52, 37.59], [-2.38, -0.71, 34.66], [-5.71, -0.71, 34.66], [-0.72, -3.59, 34.66], [-4.04, -3.59, 34.66], [-2.35, -4.5, 31.85], [0.96, -4.51, 31.71], [-3.96, -1.6, 31.58], [-0.71, -1.62, 31.73], [0.9, -2.56, 28.82], [-2.43, -2.61, 28.67], [2.49, -5.48, 28.79], [-0.79, -5.43, 28.68]], "largest_force_eV_per_A": 0.027}, "notes_on_the_results": {"warnings": ["InGaO₃'s bare levels, and so the dipole, are those of its partly filled plane, and may be far from a real surface's. So may the line-up, where the crystals hardly bond.", "The Fermi level has reached r²SCAN's own conduction band, whose carriers hold it back, so the barriers are less sure. The edges are read just behind the relaxed atoms.", "A negative barrier's size isn't reliable, since the edges were corrected after the charge had settled, and the k-mesh misses the band's extremum. It means that there is little or no barrier, and that the other is about the gap.", "The joined cell has rearranged, moving an atom of Ga in InGaO₃ by 1.6 Å, and another search could end elsewhere."]}, "run_times": ["structure search with the learned potential PET-MAD and D3 (80 atoms): 195 s on 16 vCPUs (AMD EPYC).", "r²SCAN+rVV10 potentials and edges of a bulk crystal in our DFT code (10 atoms): 6 s on 16 vCPUs (AMD EPYC).", "HSE06 band edges of a bulk crystal in our DFT code (10 atoms): 8 s on 16 vCPUs (AMD EPYC).", "r²SCAN+rVV10 relaxation of a slab in our DFT code, 3 runs (20 to 80 atoms): 58 to 509 s each on 16 vCPUs (AMD EPYC, Intel Xeon).", "r²SCAN+rVV10 single point of a slab in our DFT code, 3 runs (20 to 80 atoms): 42 to 246 s each on 16 vCPUs (AMD EPYC, Intel Xeon)."]}